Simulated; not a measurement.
{"formula": "MnZr6Cl15", "space_group": "Im-3m", "property": "plasma frequency and Fermi velocity", "method": {"name": "r²SCAN+rVV10", "program": "The DFT code and BoltzTraP2 26.3.1", "known_error": "In our tests on 28 metals, its plasma frequencies missed the measured ones by 13% in the median and were mostly too high, most of all in the magnets Fe and FeSn, at 1.7 and 2.6 times the measured."}, "notes": ["BoltzTraP2 interpolated the bands from 120 irreducible k-points. The sums over the Fermi surface are at 300 K, without spin–orbit coupling, averaged over magnetic domains. The plasma frequency is Drude's, unscreened. All electrons are taken to have one mean free path λ, which isn't calculated. Correlations that make electrons heavier are left out.", "These are the figures of the magnetic order that is given, and can change much with that order.", "The remaining notes are on the crystal's structure and ground state.", "Without a U, r²SCAN+rVV10 can turn an insulating oxide or halide with moments into a metal.", "r²SCAN+rVV10 can give a metal moments that are too large, or that the real one lacks, and can choose the wrong order."], "caution": "Some of these results are doubtful; see the notes after them.", "structure": {"cell": {"a": 10.191}, "sites": [["Mn", "2a", 0, 0, 0], ["Zr", "12e", 0.2403, 0, 0], ["Cl", "6b", 0, 0.5, 0.5], ["Cl", "24h", 0, 0.2498, 0.2498]], "relaxed_in": "r²SCAN+rVV10", "starting_structure": "a guess, made by putting other elements into another crystal's structure, and relaxing or resizing it with learned potentials"}, "values": {"plasma_frequency_eV": 0.19, "rms_fermi_velocity_1e5_m_per_s": 1.15, "resistivity_times_mean_free_path_1e-16_ohm_m2": null, "spin_polarisation_of_current_percent": -100}, "ground_state": {"method": "r²SCAN+rVV10", "program": "dft", "energy_above_hull_meV_per_atom": 41, "magnetic_order": "ferrimagnetic", "kind_of_order_is_decided_in_this_method": false}, "notes_on_the_results": {"notes": ["The resistivity times λ is 1700 × 10⁻¹⁶ Ω m² in all directions. A product of over 999 isn't given as a value, since it is only rough, and the k-mesh's noise can make it far too low.", "The mean plasma frequency is 0.00 eV for the majority spin and 0.19 eV for the minority spin, which add in squares. In these sums the two spins have 0.00 and 0.03 states per eV and atom. With one relaxation time, the current's spin polarisation is 100%, in favour of the minority spin.", "A plasma frequency under 0.2 eV may be mostly the k-mesh's noise.", "In this method it has few carriers, whose number rests on a slight overlap of the bands, so these figures are only rough.", "The remaining notes are on the crystal's structure and ground state.", "The magnetic order is undecided, since the lowest states are too close to rank with confidence.", "A distortion to a lower symmetry strains the crystal by up to 1.4% and shifts atoms by up to 0.04 Å, which is averaged out in the structure that is given."]}, "run_times": {"this_property": ["r²SCAN+rVV10 single point with band energies, 5 runs (22 atoms, 192 k-points, spin-polarised): from 47 s (bands at 27 k-points) to 6.1 min (bands at 320 k-points) on 16 vCPUs (Intel Xeon), summing to 12 min.", "BoltzTraP2, band interpolation and Boltzmann transport, 3 runs (22 atoms, 6 bands): from 3 s (27 irreducible k-points) to 3 s (120 irreducible k-points) on 4 vCPUs (AMD EPYC), summing to 9 s.", "Together these used 3.2 vCPU-hours."]}}